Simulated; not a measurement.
{"step": "BBB* → B2* + B*", "face": "CsCl-type RuSi(110)", "method": "r²SCAN+rVV10 single points in two plane-wave PAW programs, our DFT code and VASP 6.6.1 (at 600 eV, mostly on its GW or hard potentials, with real-space projectors and from a rough start in RPBE), on a saddle and the minima on its two sides, as rev-vdW-DF2 made them from a learned potential's path. They share the slab of 64 atoms, the k-mesh and the smearing. Both values are without spin, so that they can be compared. rev-vdW-DF2 found no moment at the saddle, though r²SCAN may have a lower, magnetic state. The minima needn't be the lowest states of the reactants and products, and a star marks what is adsorbed. This tests the programs, and says nothing of the functional's own error.", "bonded": {"before": "B to 2 Ru and 1 Si (×3)", "top": "B to 2 Ru and 1 Si (×3)", "after": "B to 2 Ru and 2 Si; B to 2 Ru and 1 Si (×2)"}, "top_above_the_minimum_before_it_eV": {"our DFT code": 0.241, "VASP": 0.241, "difference": "0.000 eV, 0.0% of their mean size"}, "top_above_the_minimum_after_it_eV": {"our DFT code": 0.347, "VASP": 0.346, "difference": "0.001 eV, 0.3% of their mean size"}, "run_times": ["r²SCAN+rVV10 single point on a slab in our DFT code, with a search for lower electronic states, 3 runs (67 atoms): 61 to 74 s each on 16 vCPUs (AMD EPYC)."]}